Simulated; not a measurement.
{"reaction": "Rh(CH2CHCH2)(CO)2 + CH3SH → Rh(CH3S)(CO)2 + CH3CHCH2", "what": "Protolysis in the gas: the CH3S of CH3SH takes the place of CH2CHCH2 on Rh, and that leaves with its H.", "abbreviations": {"CH2CHCH2": "allyl"}, "about": "One reaction of two uncharged molecules in the gas. The first is a precursor for atomic layer or chemical vapour deposition, a fragment of one or the product of its earlier exchanges, and the other a co-reactant, etchant, by-product or radical that it may meet. Such reactions run where doses overlap, and are only analogues of those on a surface. The reaction was listed by rule, so the same pair may react faster in another way, and its molecules may never have been made. Each is taken as a monomer, though some, such as BH3 and many of Al's, dimerise. Formulas show which atoms are joined, and no multiple bonds.", "method": {"program": "PySCF 2.15.1, in Gaussian basis sets with density fitting. Elements beyond Kr have scalar-relativistic core potentials, and lighter ones no relativity.", "search": "The learned potential OrbMol-v2 searched each molecule's shapes, conformers and spins. It sought the path from random guesses with the bonds half made, and by drawing the free molecules together, and followed each saddle down on both sides. Isomers of one complex are taken to interconvert freely.", "structures": "The lowest few forms of each molecule and the lowest path's saddles were relaxed in ωB97X-D3(BJ), in def2-TZVP with def2-SVP on C and H. So were that path's intermediates, and the reactants' complex and the deepest one where the potential binds them by over 34 kJ/mol, in one whole spin. That functional also gave the harmonic vibrations (by finite differences), the dipoles, the Mayer bond orders and the Hirshfeld charges, whose free atoms are spherical, spin-restricted Hartree–Fock ones.", "energies": "Single points on those structures in def2-TZVPD, with no counterpoise correction. ωB97M-V is the main method, and each molecule has the spin that is lowest in it. Open shells are unrestricted, and so is a singlet saddle, pair's complex or molecule with a partly filled d shell, where ωB97X-D3(BJ) finds that lower. Those states were tested for stability only in that functional, from which the others start. The d⁰ molecules of Cr, Ru and Os were tested too, unless a doubt says otherwise, but are taken as open shells only where all four functionals prefer that by 8 kJ/mol or more, since exact exchange favours it. Other singlet molecules are restricted and untested. r²SCAN has no exact exchange, and usually puts barriers too low. Spin–orbit coupling is left out, but for the levels of free O, OH and halogen atoms, which are from separate first-order PBE0 runs in our DFT code.", "CCSD(T)": "On restricted Hartree–Fock orbitals with a frozen core, in def2-TZVPP, plus MP2's change on going to def2-QZVPP. It isn't extrapolated to a complete basis. Transition metals' outer s and p shells, and the d shells of Ga to Br and In to I, are correlated in these valence bases with no counterpoise correction, which overbinds their saddles and complexes (by up to 26 kJ/mol, or 39%, in a few tests in MP2).", "thermal_terms": "Ideal gases at 1 bar, of rigid rotors with unscaled harmonic vibrations, each in one conformer. The entropy of modes under about 100 cm⁻¹ is damped by Grimme's formula. All the methods share these terms.", "rates": "Transition-state theory from the free reactants over each saddle, with Eckart's tunnelling. That is in series with their meeting, as hard spheres 5 Å across, and with the products' parting, by detailed balance with such a meeting (or for a single product, with its falling apart at kT/h). They're forward rates, in the limit of high pressure, with any complex in a steady state. An error of 10 kJ/mol changes one eightfold at 300 °C. The shared entropies' error can be tenfold too, and isn't in the spread."}, "known_errors": ["Against measurements on small molecules, ωB97M-V missed three of our five marks. Its reaction enthalpies are off by 7 kJ/mol on average (8%) in 27 cases with no transition metal, which passed, and by 20 (24%) in 14 with one, which missed. Its 16 rates of abstraction are off threefold on average, which passed. Its 12 other rates are off twentyfold, and their changes between like cases by 106%, which missed. The worst are its only two of transition metals: Ti(NMe2)4 with NH3 is ten million times too slow, for no known reason, and Fe(CO)4 with H2, which changes spin, 20,000 times too fast. Its 20 activation energies are off by 7 kJ/mol (42%), which missed. In that order CCSD(T), which lacks that Ti case, is off by 6%, 16%, elevenfold, eightfold and 21%. Four more cases have no calculated rate. Nearly all the rates are of silanes and germanes, and none is of Mo, W, Ru, Rh or Ir, nor of an exchange between centres, a silylation, an addition to an oxo or a transfer of O.", "In 47 random cases with a rate, most of them small, a separate search from other random starts gave one over ten times higher in 1 (2%), by 300,000 times, and over ten times lower in 2.", "DFT refines only the potential's lowest saddle for a stage, unless that fails. "], "molecules": {"Rh(CH2CHCH2)(CO)2": {"spin": "singlet", "reacting_bonds": ["Rh–C 2.17 Å, order 0.55; summed over that group's 3 donor atoms, 1.51"], "charges_e": ["Rh +0.16"], "dipole_D": 2.03, "symmetry_number": 1}, "CH3SH": {"spin": "singlet", "reacting_bonds": ["H–S 1.34 Å, order 0.98"], "dipole_D": 1.59, "symmetry_number": 1}, "Rh(CH3S)(CO)2": {"spin": "singlet", "reacting_bonds": ["Rh–S 2.26 Å, order 0.79"], "charges_e": ["Rh +0.16"], "dipole_D": 2.48, "symmetry_number": 1}, "CH3CHCH2": {"spin": "singlet", "reacting_bonds": ["H–C 1.10 Å, order 0.96"], "dipole_D": 0.39, "symmetry_number": 1}}, "reaction_enthalpy_at_298_K_kJ_mol": {"ωB97M-V": 33.7, "PW6B95-D3(BJ)": 28.9, "PBE0-D3(BJ)": 31.9, "r²SCAN-D4": 31.6, "CCSD(T)": 33.3, "range": "4.8 kJ/mol, 15% of their mean size", "signs": "agree"}, "of_which_zero_point_kJ_mol": 3.7, "reaction_entropy_at_298_K_J_mol_K": 9.0, "ωB97M-V_reaction_free_energy_at_1_bar_kJ_mol": {"100 °C": 30.3, "200 °C": 29.5, "300 °C": 28.8, "400 °C": 28.2}, "paths": [{"whole_spin": "singlet", "tries": 152, "path": "The lowest found. A lower one may exist.", "stages": [{"saddle_between": "the reactants' complex and the products' complex, by descents on the potential, whose saddle is like this one", "imaginary_mode_cm-1": "1146i", "enthalpy_over_the_free_reactants_at_298_K_kJ_mol": {"ωB97M-V": 44.6, "PW6B95-D3(BJ)": 37.1, "PBE0-D3(BJ)": 15.3, "r²SCAN-D4": 8.6, "CCSD(T)": 40.4, "range": "36.0 kJ/mol, 123% of their mean size", "signs": "agree"}, "of_which_zero_point_kJ_mol": -2.7, "entropy_at_298_K_J_mol_K": -170.9, "parting": ["Rh–C 2.25 Å, order 0.53; summed over that group's 3 donor atoms, 0.65", "H–S 1.59 Å, order 0.52"], "forming": ["Rh–S 2.35 Å, order 0.65", "H–C 1.43 Å, order 0.43"], "charge_on_the_first_reactants_atoms_e": -0.03, "structure_Å": "Rh 0.00 0.00 0.00; C 1.81 -0.28 1.30; H 2.24 0.73 1.29; H 1.44 -0.58 2.28; C 2.58 -1.28 0.64; H 2.31 -2.32 0.85; C 3.52 -1.06 -0.36; H 4.10 -1.91 -0.75; H 4.03 -0.09 -0.40; C -1.51 0.36 -1.03; O -2.44 0.59 -1.66; C -0.90 0.15 1.64; O -1.44 0.23 2.64; C 0.79 -1.95 -2.45; H -0.29 -2.07 -2.57; H 1.29 -2.20 -3.40; H 1.15 -2.63 -1.66; S 1.18 -0.23 -2.02; H 2.54 -0.68 -1.34"}], "lowest_complexes_found": [{"what": "the products' complex", "enthalpy_over_the_free_reactants_at_298_K_kJ_mol": {"ωB97M-V": -54.2, "PW6B95-D3(BJ)": -54.7, "PBE0-D3(BJ)": -61.1, "r²SCAN-D4": -66.9, "range": "12.7 kJ/mol, 21% of their mean size", "signs": "agree"}, "entropy_at_298_K_J_mol_K": -155.5, "parting": ["Rh–C 2.30 Å, order 0.41; summed over that group's 3 donor atoms, 0.81", "H–S 4.45 Å, order 0.00"], "forming": ["Rh–S 2.30 Å, order 0.83", "H–C 1.10 Å, order 0.96"], "charge_on_the_first_reactants_atoms_e": 0.19}]}], "rates": {"°C": [100, 200, 300, 400], "log10_rate_constant_cm3_per_molecule_and_s": {"ωB97M-V": [-21.3, -20.0, -19.0, -18.4], "PW6B95-D3(BJ)": [-20.3, -19.1, -18.4, -17.8], "PBE0-D3(BJ)": [-17.5, -16.9, -16.5, -16.2], "r²SCAN-D4": [-16.6, -16.2, -15.9, -15.7], "CCSD(T)": [-20.7, -19.5, -18.7, -18.0], "range": [4.7, 3.8, 3.1, 2.7]}, "ωB97M-V_log10_chance_per_collision": [-11.9, -10.6, -9.7, -9.0], "ωB97M-V_limited_at_300_°C_by": "a saddle", "ωB97M-V_tunnelling_factor_at_the_highest_saddle": [2.2, 1.6, 1.4, 1.3]}, "run_times": ["search over shapes, conformers and spins, with the learned potential OrbMol-v2, 4 runs (6 to 13 atoms): 18 to 55 s each on 4 vCPUs (AMD EPYC, Intel Xeon).", "ωB97X-D3(BJ) relaxations and vibrations, and single points in four functionals, in PySCF, 2 runs (10 to 13 atoms): 844 to 1,157 s each on 8 vCPUs (AMD EPYC, Intel Xeon).", "ωB97X-D3(BJ) relaxations and vibrations, and single points in four functionals, in PySCF, 2 runs (6 to 9 atoms): 39 to 117 s each on 4 vCPUs (AMD EPYC).", "search for a reaction's path, with the learned potential OrbMol-v2, 2 runs (19 atoms): 437 to 698 s each on 16 vCPUs (AMD EPYC, Intel Xeon).", "ωB97X-D3(BJ) saddle search and vibrations, and single points in four functionals, in PySCF (19 atoms): 1,635 s on 8 vCPUs (Intel Xeon).", "ωB97X-D3(BJ) relaxation of a complex, its vibrations, and single points in four functionals, in PySCF (19 atoms): 1,398 s on 8 vCPUs (AMD EPYC).", "CCSD(T) in a triple-zeta basis, and MP2 in that and a quadruple-zeta one, in PySCF (19 atoms): 10,993 s on 32 vCPUs (Intel Xeon).", "CCSD(T) in a triple-zeta basis, and MP2 in that and a quadruple-zeta one, in PySCF, 2 runs (10 to 13 atoms): 1,629 to 2,794 s each on 16 vCPUs (AMD EPYC).", "CCSD(T) in a triple-zeta basis, and MP2 in that and a quadruple-zeta one, in PySCF, 2 runs (6 to 9 atoms): 28 to 78 s each on 4 vCPUs (AMD EPYC, Intel Xeon)."]}